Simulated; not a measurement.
{"formula": "MnTi3S6", "space_group": "P-31c", "property": "Bader charges", "method": {"name": "r²SCAN, with Bader's analysis of the density", "program": "our DFT code", "known_error": "In our tests on over 100 crystals, our DFT code's and VASP's mean charges of an element differed by 0.01 e in the median, and by about 0.3 e at most, in perchlorates, where our DFT code's match a calculation with all the electrons."}, "notes": ["A Bader charge is not an oxidation state: in a salt it's usually smaller, and in an alloy it also counts how the atoms share the space.", "Our own script averages the atoms' charges, and gives any maximum of the density on a bond between two like atoms of a non-metal or metalloid to those atoms.", "Electrons between the atoms, as in an electride, count as an atom's unless the density has a maximum there.", "The remaining notes are on the crystal's structure and ground state.", "Without a U, r²SCAN can turn an insulating sulfide or selenide with moments into a metal, as r²SCAN did GaV₄S₈ in our tests, though most such metals had no gap in HSE06 either.", "r²SCAN can give a metal moments that are too large, or that the real one lacks, and can choose the wrong order."], "values": {"mean_charges_e": {"Mn": 1.27, "Ti": 1.77, "S": -1.09}, "mean_basin_volumes_Å3": {"Mn": 10.8, "Ti": 9.1, "S": 24.2}}, "structure": {"cell": {"a": 5.952, "c": 11.935}, "sites": [["Mn", "2c", "1/3", "2/3", 0.25], ["Ti", "2b", 0, 0, 0], ["Ti", "4f", "1/3", "2/3", 0.5048], ["S", "12i", 0.0026, 0.3335, 0.1203]], "relaxed_in": "r²SCAN", "starting_structure": "a guess, made by putting other elements into another crystal's structure, and relaxing or resizing it with learned potentials"}, "ground_state": {"method": "r²SCAN", "program": "our DFT code", "energy_above_hull_meV_per_atom": 0, "magnetic_order": "ferrimagnetic"}, "run_times": {"this_property": ["Our DFT code, r²SCAN single point with Bader charges (20 atoms, 294 k-points, spin-polarised): 52 s on 16 vCPUs (Intel Xeon)."]}}